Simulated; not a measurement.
{"material": "P6₃/mmc La(0001) on C2/c MgGeO₃(11-1)", "family": "metals on semiconductors and insulators", "design": {"substrate": "MgGeO3", "film": "La", "fit": 1}, "method": "One abrupt interface between two stoichiometric slabs in vacuum, at 0 K, with the film strained to the substrate. Indices are on the axes of each space group's standard setting. Each crystal was relaxed beforehand in r²SCAN+rVV10 in VASP. The learned potential PET-MAD ranked its faces and endings, and with D3 chose the arrangement, and but for magnetic metals and some other magnets set the film's thinning and inner displacements and each slab's far face, which DFT holds as they are. r²SCAN+rVV10 in our DFT code (PAW, 480 eV, dipole correction) relaxed up to 6 Å on each side of the interface, and the same atoms of each slab alone, for up to three pairs of endings. The values are those of the pair with the highest work of separation less the cost of its two cuts, which is the potential's less what the bare slabs gain in DFT. Band edges are those of the unstrained bulk crystals in HSE06, plus any spin–orbit shift from r²SCAN in VASP, lined up by the atoms' potentials in each slab's middle, and followed to the interface along any field there.", "check_against_measurements": {"summary": "The barriers were compared with published measurements on 249 pairs, whatever face was measured and with a pair's two barriers related by its measured gap, and were 0.45 eV off for electrons and 0.53 for holes (root mean square), with the largest misses on wide gaps. Their differences between two substrates under one metal beat predicting none, though for electrons only narrowly without the gaps of over 5 eV, but those between two metals on one substrate didn't: they were 0.44 eV off against 0.38, though 70% of those measured at 0.2 eV or more had the right sign. The works were compared with those of 62 pairs, mostly from liquid drops on ceramics or glass and then raised by 28% (the median by which the solid metals' calculated surface energies exceed their liquids' measured surface tensions), and were 0.76 J/m² too high on average, most of all on nitrides, SiC and diamond, and their differences were worse than predicting none (1.04 against 0.54 J/m²). The dipole is unchecked. Where two metals' barriers were calculated to differ by 0.65 eV or more, the measured difference was typically a third of that, so a ranking of metals is the calculation's, and may not hold in real contacts. The 25 electron barriers that were calculated at 0.6 eV or less, with 1.5 eV or more for holes, were 0.5 eV too low on average. About a fifth of the library was added after this comparison: most of its magnets, ordered alloys and semimetals, every crystal of over 24 atoms, and those with Pr, Nd or a noble gas. Eleven electron barriers with those metals, seven of them Cr's, were then 0.77 eV off, or 0.43 without Cr on BN, which was 2.2 eV too low. Three more were stopped unfinished.", "properties": {"electron barrier": {"bar": "missed, with an error in a change of substrate of 0.63 eV, against a bar of 0.40 and 1.31 for predicting no change", "least_change_taken_as_resolved": "0.65 eV"}, "hole barrier": {"bar": "missed, with an error in a change of substrate of 0.80 eV, against a bar of 0.40 and 1.71 for predicting no change", "least_change_taken_as_resolved": "0.8 eV"}}, "failed": {"a barrier's change between two metals on one substrate": "an error of 0.44 eV, against a bar of 0.40 and 0.38 for predicting no change", "work of separation": "an error in a change of 1.04 J/m², against a bar of 0.45 and 0.54 for predicting no change"}}, "known_limit": "Against measurements of liquid metals on crystals with a gap, this method's works of separation did worse than predicting no change. They are those of ideal, clean faces, and can be many times the measured ones, above all on diamond, SiC and nitrides.", "warnings": ["Nothing tests how far the two crystals would react in time, or whether this interface could be grown. Other faces, endings or oxygen contents can give very different values."], "caution": "Some of these results are doubtful; see the notes after them.", "substrate": {"formula": "MgGeO3", "space_group": "C2/c", "lattice_lengths_A": [9.559, 8.865, 5.145], "face": "(11-1)", "cells_in_the_ending": 1, "outer_planes_before_relaxing": "GeO, MgO at 0.7 Å, GeO₂ at 1.3 Å, O₂ at 1.9 Å (the cut goes through a plane of Ge₂O₂, and leaves it partly filled, with GeO)", "on_the_relaxed_bare_face": "each element's outermost atom lies at a depth of 0.0 Å for O, 0.5 Å for Mg and 0.7 Å for Ge", "hse06_gap_eV": 4.59, "r2scan_rvv10_gap_without_spin_orbit_coupling_eV": 3.4, "spin_orbit_coupling_included": true, "bare_ionisation_energy_eV": 8.29, "bare_electron_affinity_eV": 3.7}, "film": {"formula": "La", "space_group": "P6_3/mmc", "lattice_lengths_A": [3.75, 3.75, 11.956], "face": "(0001)", "cells_in_the_ending": 1, "outer_planes_before_relaxing": "La, La at 3.0 Å", "note": "The lattice lengths are the unstrained crystal's, and the bare levels the strained film's.", "bare_work_function_eV": 3.33}, "fit": "4 cells of La(0001) on 1 of MgGeO₃(11-1), with [1-100] along [1-10], in 50.5 Å² and 116 atoms; the film is strained by +3.8% and −0.1% in the plane and −1.9% along its normal", "values": {"electron_barrier_eV": 0.47, "hole_barrier_eV": 4.12, "work_of_separation_J_per_m2": 2.4, "shortest_distance_across_A": 2.34, "interface_dipole_eV": -0.84}, "standard_errors": {}, "definitions": {"electron_barrier_eV": "The substrate's conduction edge less the Fermi level.", "hole_barrier_eV": "The Fermi level less the substrate's valence edge.", "work_of_separation_J_per_m2": "The energy to part the interface into two relaxed slabs, with the film still strained.", "shortest_distance_across_A": "The shortest distance between an atom of the substrate and one of the film.", "interface_dipole_eV": "How far joining raises the film's levels against the substrate's, from where a common vacuum level puts them."}, "search": ["the learned potential PET-MAD, with D3's dispersion, relaxed 32 placings, and has a work of separation of 2.50 J/m² for this one", "MgGeO₃ ends, before relaxing and in one cell of its face, in GeO, MgO at 0.7 Å, GeO₂ at 1.3 Å, O₂ at 1.9 Å (the cut goes through a plane of Ge₂O₂, and leaves it partly filled, with GeO)", "La ends, before relaxing and in one cell of its face, in La, La at 3.0 Å"], "other_endings": [], "bonding": "shortest distance across 2.34 Å (La–O, the film's atom first); contacts within 1.17 times their covalent radii and 0.7 Å of both atoms' shortest: La–O 13.9 per nm² at 2.34–2.66 Å, La–Ge 4.0 per nm² at 2.91–3.26 Å, La–Mg 2.0 per nm² at 3.28 Å", "structure": {"cell_A": [[6.518, 0.0, 0.0], [0.194, 7.746, 0.0], [0.0, 0.0, 44.8]], "symbols": "O Ge O Mg O O Ge O O Mg Mg O O Ge O O Mg O O Ge Ge O O Mg O O Ge O O Mg Mg O O Ge O O Mg O O Ge Ge O O Mg O O Ge O O Mg Mg O O Ge O O Mg O O Ge Ge O O Mg O O Ge O O Mg Mg O O Ge O O Mg O O Ge Ge O O Mg O O Ge O O Mg Mg O O Ge O O Mg O Ge O La La La La La La La La La La La La La La La La", "substrate_atoms": 100, "positions_from_the_learned_potential_A": [[1.68, 5.55, 6.79], [1.19, 3.92, 7.51], [2.55, 3.04, 6.94], [4.29, 3.78, 7.28], [6.07, 4.42, 7.33], [3.2, 0.27, 7.33], [2.7, 6.55, 7.76], [0.54, 2.02, 8.19], [3.96, 5.46, 8.3], [5.9, 6.15, 8.48], [2.56, 1.68, 8.46], [4.33, 2.67, 8.95], [1.45, 6.85, 9.07], [5.74, 1.67, 9.27], [5.25, 0.05, 9.53], [1.73, 4.05, 9.43], [3.77, 4.41, 10.01], [5.75, 5.1, 10.26], [2.49, 1.11, 10.56], [0.5, 4.01, 10.69], [1.96, 7.21, 10.73], [6.37, 2.36, 10.87], [3.24, 6.09, 11.13], [5.23, 6.8, 11.32], [0.62, 7.35, 11.78], [3.63, 3.45, 11.74], [3.27, 1.82, 12.02], [1.03, 4.45, 12.34], [4.48, 0.65, 12.48], [6.46, 1.31, 12.72], [3.06, 4.98, 12.89], [5.03, 5.64, 13.13], [1.97, 1.84, 13.27], [6.24, 4.48, 13.59], [5.79, 2.84, 13.84], [2.57, 6.67, 13.88], [4.47, 7.27, 14.26], [6.27, 0.19, 14.48], [3.16, 3.95, 14.79], [1.21, 6.83, 14.91], [2.46, 2.29, 14.95], [0.51, 5.17, 15.07], [3.74, 1.18, 15.37], [5.72, 1.84, 15.6], [1.1, 2.45, 15.97], [4.4, 6.27, 16.02], [3.96, 4.64, 16.26], [1.71, 7.28, 16.59], [5.17, 3.48, 16.73], [0.62, 4.13, 16.97], [3.55, 0.06, 17.14], [5.52, 0.72, 17.37], [2.65, 4.66, 17.51], [0.41, 7.3, 17.84], [6.48, 5.67, 18.09], [3.06, 1.75, 18.13], [4.96, 2.35, 18.5], [0.43, 3.02, 18.73], [3.85, 6.77, 19.03], [1.71, 1.91, 19.15], [3.15, 5.11, 19.2], [1.0, 0.25, 19.31], [4.42, 4.0, 19.62], [6.41, 4.67, 19.85], [1.79, 5.27, 20.22], [4.89, 1.35, 20.26], [4.64, 7.46, 20.51], [2.2, 2.36, 20.83], [5.85, 6.3, 20.97], [1.31, 6.96, 21.21], [4.23, 2.89, 21.38], [6.21, 3.54, 21.62], [3.33, 7.49, 21.76], [0.9, 2.39, 22.06], [0.46, 0.76, 22.35], [3.75, 4.58, 22.41], [5.65, 5.16, 22.74], [1.1, 5.83, 23.03], [4.36, 1.85, 23.3], [2.39, 4.72, 23.41], [3.63, 0.22, 23.41], [1.68, 3.07, 23.56], [5.12, 6.87, 23.86], [0.59, 7.51, 24.08], [2.3, 0.3, 24.48], [5.48, 4.14, 24.64], [5.05, 2.49, 24.87], [2.93, 5.18, 25.1], [6.35, 1.38, 25.29], [1.79, 2.04, 25.41], [4.9, 5.83, 25.51], [0.42, 6.38, 25.96], [3.74, 2.2, 26.02], [1.67, 5.24, 26.38], [1.14, 3.59, 26.53], [4.61, 7.19, 26.97], [6.36, 0.3, 27.01], [1.75, 0.93, 27.48], [3.62, 1.0, 27.62], [2.38, 5.47, 27.99], [5.76, 7.31, 38.01], [1.41, 7.34, 35.28], [0.42, 5.37, 32.1], [1.6, 7.13, 29.75], [5.66, 3.44, 38.01], [1.31, 3.47, 35.28], [0.67, 1.76, 32.32], [1.54, 3.16, 28.82], [2.45, 5.38, 38.01], [4.62, 5.4, 35.28], [3.68, 3.88, 32.19], [4.65, 5.7, 29.04], [2.35, 1.5, 38.01], [4.52, 1.53, 35.28], [4.02, 7.37, 32.35], [4.87, 1.68, 30.33]], "relaxed_positions_A": [[1.68, 5.55, 6.79], [1.19, 3.92, 7.51], [2.55, 3.04, 6.94], [4.29, 3.78, 7.28], [6.07, 4.42, 7.33], [3.2, 0.27, 7.33], [2.7, 6.55, 7.76], [0.54, 2.02, 8.19], [3.96, 5.46, 8.3], [5.9, 6.15, 8.48], [2.56, 1.68, 8.46], [4.33, 2.67, 8.95], [1.45, 6.85, 9.07], [5.74, 1.67, 9.27], [5.25, 0.05, 9.53], [1.73, 4.05, 9.43], [3.77, 4.41, 10.01], [5.75, 5.1, 10.26], [2.49, 1.11, 10.56], [0.5, 4.01, 10.69], [1.96, 7.21, 10.73], [6.37, 2.36, 10.87], [3.24, 6.09, 11.13], [5.23, 6.8, 11.32], [0.62, 7.35, 11.78], [3.63, 3.45, 11.74], [3.27, 1.82, 12.02], [1.03, 4.45, 12.34], [4.48, 0.65, 12.48], [6.46, 1.31, 12.72], [3.06, 4.98, 12.89], [5.03, 5.64, 13.13], [1.97, 1.84, 13.27], [6.24, 4.48, 13.59], [5.79, 2.84, 13.84], [2.57, 6.67, 13.88], [4.47, 7.27, 14.26], [6.27, 0.19, 14.48], [3.16, 3.95, 14.79], [1.21, 6.83, 14.91], [2.46, 2.29, 14.95], [0.51, 5.17, 15.07], [3.74, 1.18, 15.37], [5.72, 1.84, 15.6], [1.1, 2.45, 15.97], [4.4, 6.27, 16.02], [3.96, 4.64, 16.26], [1.71, 7.28, 16.59], [5.17, 3.48, 16.73], [0.62, 4.13, 16.97], [3.55, 0.06, 17.14], [5.52, 0.72, 17.37], [2.65, 4.66, 17.51], [0.41, 7.3, 17.84], [6.48, 5.67, 18.09], [3.06, 1.75, 18.13], [4.96, 2.35, 18.5], [0.43, 3.02, 18.73], [3.85, 6.77, 19.03], [1.71, 1.91, 19.15], [3.15, 5.11, 19.2], [1.0, 0.25, 19.31], [4.42, 4.0, 19.62], [6.41, 4.67, 19.85], [1.79, 5.27, 20.22], [4.89, 1.35, 20.26], [4.64, 7.46, 20.51], [2.2, 2.36, 20.83], [5.85, 6.3, 20.97], [1.31, 6.96, 21.21], [4.23, 2.89, 21.38], [6.21, 3.54, 21.62], [3.33, 7.49, 21.76], [0.89, 2.38, 22.09], [0.47, 0.75, 22.33], [3.74, 4.58, 22.39], [5.65, 5.15, 22.76], [1.1, 5.83, 23.0], [4.38, 1.86, 23.26], [2.38, 4.72, 23.42], [3.64, 0.24, 23.42], [1.68, 3.07, 23.56], [5.11, 6.87, 23.85], [0.59, 7.51, 24.08], [2.29, 0.3, 24.47], [5.51, 4.15, 24.58], [5.03, 2.51, 24.87], [2.9, 5.17, 25.1], [6.35, 1.39, 25.27], [1.81, 2.02, 25.47], [4.89, 5.8, 25.49], [0.41, 6.38, 25.95], [3.73, 2.28, 26.0], [1.65, 5.23, 26.39], [1.11, 3.59, 26.57], [4.54, 7.09, 26.96], [6.26, 0.32, 26.96], [1.71, 0.91, 27.5], [3.6, 0.85, 27.84], [2.34, 5.46, 28.01], [6.2, 7.49, 38.28], [1.85, 7.52, 35.54], [0.85, 5.37, 32.4], [1.51, 7.24, 29.72], [6.1, 3.62, 38.28], [1.75, 3.65, 35.54], [0.94, 1.74, 32.61], [1.62, 3.12, 28.8], [2.89, 5.56, 38.28], [5.06, 5.59, 35.54], [4.03, 3.93, 32.55], [4.57, 5.78, 29.04], [2.79, 1.68, 38.28], [4.96, 1.71, 35.54], [4.19, 7.49, 32.64], [4.87, 1.86, 30.25]], "largest_force_eV_per_A": 0.079}, "notes_on_the_results": {"warnings": ["MgGeO₃'s bare levels, and so the dipole, are those of its partly filled plane, and may be far from a real surface's. So may the line-up, where the crystals hardly bond.", "The joined cell has rearranged, moving an atom of Ge in MgGeO₃ by 1.3 Å, and another search could end elsewhere.", "The crystals have begun to react or mix, and the values include that. These atoms have lost at least half of their shortest bonds to their own crystal, and are bonded to the other: 1 O of MgGeO₃ (from Ge to La).", "In the joined cell, through much of the slab of La, some distances between neighbours have changed by about 0.3 Å beyond any strain, so it may no longer have the structure that is named."]}, "run_times": ["structure search with the learned potential PET-MAD and D3 (116 atoms): 255 s on 16 vCPUs (Intel Xeon).", "r²SCAN+rVV10 potentials and edges of a bulk crystal in our DFT code (20 atoms): 7 s on 16 vCPUs (AMD EPYC).", "HSE06 band edges of a bulk crystal in our DFT code (20 atoms): 10 s on 16 vCPUs (AMD EPYC).", "r²SCAN+rVV10 relaxation of a slab in our DFT code (116 atoms): 1,202 s on 16 vCPUs (AMD EPYC).", "r²SCAN+rVV10 single point of a slab in our DFT code, 2 runs (16 to 116 atoms): 58 to 896 s each on 16 vCPUs (AMD EPYC, Intel Xeon).", "r²SCAN+rVV10 relaxation of a slab in our DFT code (100 atoms): 58 s on 16 vCPUs (AMD EPYC).", "r²SCAN+rVV10 single point of a slab in our DFT code (100 atoms): 138 s on 16 vCPUs (Intel Xeon).", "r²SCAN+rVV10 relaxation of a slab in our DFT code (16 atoms): 81 s on 16 vCPUs (Intel Xeon)."]}